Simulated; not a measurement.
{"formula": "LaNiPt4", "space_group": "P6/mmm", "property": "magnetic ground state among collinear orders", "method": {"name": "r²SCAN", "program": "dft", "known_error": "On metals of V to Ni other than oxides and halides in our tests, it told rightly whether a magnet has a net moment or is an antiferromagnet in 82 of 96, made strong magnets' net moments 14% too large on average, and gave moments to 13 of 22 that have no magnetic order. Its competing phases and elements may have used any of our builds. Put on one zero, their energies agreed within 0.13 meV per atom in nine of ten, but about one magnetic run in fifty ended in another state."}, "notes": ["The moments are spins alone, and a site's is that within a sphere whose radius is about 0.4 of its atom's shortest bond.", "A label such as Pt2 counts that element's sites, in the structure's order.", "The polarisation is averaged over about 0.1 eV.", "Moments that are too large can reverse the polarisation's sign, as they do in iron.", "In our tests r²SCAN made most magnetic metals' net moments too large, a few by over half. A weak moment can be several times too large, and even a large one may not be real."], "caution": "Some of these results are doubtful; see the notes after them.", "values": {"magnetic_order": "ferromagnetic", "kind_of_order_is_decided_in_this_method": false, "net_moment_μB_per_formula_unit": 0.49, "magnetisation_T": 0.054, "site_moments_μB": {"Ni": 0.41, "Pt2": 0.05}, "spin_polarisation_at_fermi_level_percent": 5, "list_of_orders": [{"order": "parallel spins", "energy_meV_per_magnetic_atom": 0}, {"order": "spins opposed in none of the Ni–Ni pairs at 3.11 Å and all at 8.47 Å", "energy_meV_per_magnetic_atom": 2.1}, {"order": "spins opposed in 2/3 of the Ni–Ni pairs at 3.11 Å and all at 8.47 Å (0.3 μB on Ni)", "energy_meV_per_magnetic_atom": 3.1}, {"order": "spins opposed in all of the Ni–Ni pairs at 3.11 Å and all at 8.47 Å (0.2 μB on Ni)", "energy_meV_per_magnetic_atom": 4.5}]}, "structure": {"cell": {"a": 5.387, "c": 8.477}, "sites": [["La", "1a", 0, 0, 0], ["La", "1b", 0, 0, 0.5], ["Ni", "2c", "1/3", "2/3", 0], ["Pt", "2d", "1/3", "2/3", 0.5], ["Pt", "6i", 0.5, 0, 0.2354]], "relaxed_in": "r²SCAN", "starting_structure": "a guess, made by putting other elements into another crystal's structure, and relaxing or resizing it with learned potentials"}, "ground_state": {"method": "r²SCAN", "program": "dft", "energy_above_hull_meV_per_atom": 0}, "notes_on_the_results": {"notes": ["By their coarse meshes of k-points, the list's energies can be several meV off.", "The magnetic order is undecided, since the lowest states are too close to rank with confidence. One of them has opposed spins and no net moment, and the values are for another. DFT often gives a metal weak moments that the real one lacks, so this one's may not be real.", "This is the lowest state found from nine collinear starts. The list's distances and energies, per Ni, are from rougher runs with fewer k-points, on the structure relaxed from parallel spins. With the two compared states relaxed and with the full k-points, the best other state lies 3.5 meV per Ni higher. The list leaves out further states, from +10.7 up.", "Its bands and formation energy have no values with spin–orbit coupling, since the further runs for that didn't find the crystal's magnetic state again."]}}